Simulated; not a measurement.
{"property": "local vibrational modes of a defect", "host": "wurtzite BeO", "formula": "BeO", "defect": "Li on a site of Be paired with an interstitial H", "symbol": "Li_Be–H_i", "charge": "0", "space_group_of_the_host": "P6_3mc", "series": ["Local modes of an interstitial H paired with another defect, in wurtzite BeO", "Local modes of Li_Be–H_i in wurtzite BeO, by charge", "Local modes of Li_Be–H_i(0) across hosts"], "method": "Every value is calculated by DFT, and not measured, in the plane-wave PAW program VASP 6.6.1, and is in the meta-GGA r²SCAN unless it's under another method's name. The cell has 104 sites, on the lattice of r²SCAN in our DFT code, with one mean-value k-point, a cutoff of 500 eV and the PAW files Be, H_GW, Li_sv_GW and O_GW_new. Each run began with a rough one in PBEsol. The form and spin that it starts from were the lowest at this charge in HSE06, in a search of many sites, shapes and spins in our DFT code, on an earlier build, in which this charge is stable for some Fermi levels. That leaves out states whose carrier spreads into the host's bands. Such a search misses a lower form in about 4% of cases. r²SCAN relaxed that start, and moved each light atom (H#1 and Li#2) by ±0.02 Å along three axes. The other force constants began as the perfect supercell's in r²SCAN, with guessed springs for new bonds. Those that a local mode needs were then calculated, by further moves along it, until at least 95% of it lay along calculated moves. That analysis is by our own code. To compare methods, the screened hybrid HSE06 and the GGAs PBEsol and RPBE were each set to relax the defect in that cell, and to move it there along the highest of those modes, up to three (only the highest of a degenerate set), allowing for a small change in their shape. All keep that one lattice. Each method's own would change its values. A stretch's anharmonic levels solve Schrödinger's equation on r²SCAN's curve along that mode alone. That leaves out its coupling to bends, rotation and the neighbours' own motion, which matters most for H between two atoms or in a strong hydrogen bond. There is no dispersion term, spin–orbit coupling, temperature or zero-point expansion of the lattice.", "lab_check": "For modes of H, r²SCAN passed a check against 43 measured lines, mostly stretches, in Si, Ge, III–V and II–VI compounds and oxides. Taking the anharmonic fundamental where one is given, it was 3.3% off on average and 12% at worst, and its changes between defects in one host were 15% off, with the right sign in all 61 that were over 3%. Ten of those stretches have only a harmonic value, which was 5% too high on average. With the same anharmonic shifts, HSE06 was about 4% off (mostly too high), PBEsol 6% (mostly too low) and RPBE 3%. For modes of heavier atoms, r²SCAN passed a check against 45 measured lines in semiconductors, with none in an oxide. It found no mode for one. Its harmonic values of the rest were 2.0% off on average and 9% at worst, and its changes between defects in one host were 8% off, with the right sign in 269 of the 270 that were over 3%. HSE06 was about 2% off, and PBEsol and RPBE 3 to 4% too low. Over both H and heavier atoms, 45 isotope shifts were 4.6% off. Most of the measured lines were read in abstracts, reviews and tables, and no mode in a gap of the host's bands was among them.", "known_error": "In 95 defects in oxides, nitrides and other crystals with wide gaps, a cell of about twice this size changed local modes by 0.5% on average and 2.6% at most, but for one that relaxed otherwise. A 2×2×2 k-mesh changed those of about 120 defects by 0.2% on average and 3% at most. Harder PAW files at 950 eV changed 115 defects' modes by 0.5% on average and 7% at most. Moving every atom changed three defects' by at most 0.2%. A mode near a band's edge can count as local in one cell and not in another, and one can be missed if it's weakly localised, above all in a gap, or if it lies mostly on a displaced neighbour. Under 1,000 cm⁻¹ HSE06's values, which come from its forces, are now and then rough. ", "definitions": "A local mode here lies outside the perfect crystal's phonon bands (over 1% above their top, or in a gap and 2.5% clear of them), and has at least 30% of its kinetic energy on the light atoms and their neighbours. The defect's other atoms may have modes of their own, which are given apart, and only where they were calculated and lie over 2% above the bands. The point group is that of the atoms within about 3 Å of the defect, to 0.05 Å. Modes that it makes degenerate are given as one, at their mean, since the cell's shape and its k-points can split them, and can lower the point group too. Wavenumbers are harmonic unless they're called anharmonic, and are for each element's commonest isotope. Whether a mode shows in infrared absorption or Raman scattering isn't calculated. A light atom's force constants and own wavenumbers are with every other atom held, along its three principal axes, and aren't lines of a spectrum. Its quartiles are those of the wavenumbers among which its kinetic energy along that axis is shared once all atoms move. Inside the host's bands these are rough, since they rest mostly on the perfect crystal's force constants, and are no sharp lines. A small v is a vacancy.", "structure_in_r²SCAN": {"shape": "One H lies between the sites, with 1 O at 0.96 Å. One Li lies 0.79 Å from a 4-fold site of Be, with 1 H at 1.68 Å, 4 O at 1.72 to 1.87 Å and 3 Be at 2.15 to 2.19 Å. Those two atoms are 1.68 Å apart.", "point_group": "Cs", "atoms_Å": {"H#1": "0.000 0.000 0.000", "Li#2": "-0.268 -0.156 -1.648", "O#3": "-0.193 -0.113 0.938", "O#4": "-0.223 -1.867 -1.446", "O#5": "-1.727 0.741 -1.449", "O#6": "1.235 0.711 -1.413", "O#7": "-0.229 -0.132 -3.518", "Be#8": "-0.224 -1.784 -3.057", "Be#9": "-1.656 0.699 -3.062", "Be#10": "1.188 0.683 -3.048"}, "largest_force_left_eV/Å": 0.008}, "electrons_in_r²SCAN": {"net_spin_μB": 0, "least_gap_within_one_spin_at_the_k_point_eV": 8.88, "energies_of_other_net_spins_above_it_unrelaxed_eV": {"2 μB": 8.92}}, "top_of_the_host's_phonon_bands_in_r²SCAN": "1090 cm⁻¹, from the force constants of a perfect cell of 224 sites. Those lack the long-range field of the longest longitudinal optical waves, which may lie higher, or in a gap. Without that field a gap among the optical bands can also close, and a mode in it then isn't listed.", "local_modes": [{"r²SCAN_wavenumber_cm⁻¹": 3753, "degeneracy": 1, "lies": "244% above the host's phonon bands", "motion": "It mainly stretches O#3–H#1.", "shares_of_its_kinetic_energy": {"H#1": 0.95, "O#3": 0.05}, "moves_for_a_longest_of_1": {"H#1": "0.15 0.09 -0.99", "O#3": "-0.01 -0.01 0.06"}, "changes_of_bonds_with_those_moves": {"H#1–O#3": 1.06, "H#1–Li#2": -0.95}, "direction_of_H#1's_move": "10° from the c axis", "isotopes_in_r²SCAN": [{"change": "D in place of H at H#1", "wavenumber_cm⁻¹": 2726, "shift_cm⁻¹": -1027.7, "ratio_of_H's_to_D's": 1.377}, {"change": "¹⁸O in place of ¹⁶O at O#3", "wavenumber_cm⁻¹": 3742, "shift_cm⁻¹": -10.9}], "anharmonic_in_r²SCAN": {"fundamental_cm⁻¹": "not given, as the stretch pulls on the neighbours too hard for one coordinate to describe it, which makes its harmonic value rough too", "change_in_O#3–H#1_in_Å_and_energy_in_eV": ["-0.247 2.929", "-0.124 0.509", "0.000 0.000", "0.124 0.288", "0.247 0.907", "0.371 1.651"]}, "by_method_cm⁻¹": {"r²SCAN": 3753, "HSE06": 3822, "PBEsol": 3318, "RPBE": 3518}, "methods'_range_as_%_of_their_mean": 14.0}], "light_atoms_in_r²SCAN": [{"atom": "H#1", "neighbours_Å": {"O#3": 0.964, "Li#2": 1.677}, "angle_between_them_°": 156, "nearest_N_O_or_F_that_it_faces": "O#6, at 2.01 Å from it and 2.87 Å from O#3, with an angle of 148° at the H", "principal_axes": [{"axis": "-0.14 -0.08 0.99", "force_constant_eV/Å²": 49.5, "own_wavenumber_cm⁻¹": 3654, "quartiles_cm⁻¹": [3750, 3750, 3750]}, {"axis": "-0.86 -0.48 -0.17", "force_constant_eV/Å²": 2.19, "own_wavenumber_cm⁻¹": 769, "quartiles_cm⁻¹": [360, 810, 980]}, {"axis": "-0.49 0.87 0.00", "force_constant_eV/Å²": 1.65, "own_wavenumber_cm⁻¹": 667, "quartiles_cm⁻¹": [380, 640, 740]}], "harmonic_zero_point_energy_saved_by_D_meV": 88}, {"atom": "Li#2", "neighbours_Å": {"H#1": 1.677, "O#5": 1.724, "O#4": 1.724, "O#6": 1.751, "O#7": 1.871, "Be#8": 2.154, "Be#9": 2.158, "Be#10": 2.187}, "principal_axes": [{"axis": "-0.48 0.88 0.01", "force_constant_eV/Å²": 15.5, "own_wavenumber_cm⁻¹": 775, "quartiles_cm⁻¹": [570, 810, 930]}, {"axis": "0.86 0.47 0.21", "force_constant_eV/Å²": 13.6, "own_wavenumber_cm⁻¹": 725, "quartiles_cm⁻¹": [540, 800, 830]}, {"axis": "-0.18 -0.11 0.98", "force_constant_eV/Å²": 9.39, "own_wavenumber_cm⁻¹": 603, "quartiles_cm⁻¹": [420, 530, 690]}]}], "bonds_by_method_Å": {"H#1–O#3": {"r²SCAN": 0.964, "HSE06": 0.96, "PBEsol": 0.993, "RPBE": 0.977}, "H#1···O#6": {"r²SCAN": 2.006, "HSE06": 2.011, "PBEsol": 1.836, "RPBE": 1.895}, "Li#2–H#1": {"r²SCAN": 1.677, "HSE06": 1.684, "PBEsol": 1.678, "RPBE": 1.673}}, "host_crystal": {"primitive_cell_Å": ["2.6907 0.0000 0.0000", "-1.3454 2.3303 0.0000", "0.0000 0.0000 4.3706"], "supercell_matrices": {"104 sites": [[-1, -4, 0], [-3, 1, 0], [-1, -2, -2]]}}, "run_times": ["r²SCAN relaxation, force constants and local modes, in VASP, in the small cell (105 atoms): 4,019 s on 16 vCPUs (AMD EPYC).", "HSE06 relaxation and displacements, in VASP, in the small cell (105 atoms): 1,139 s on 16 vCPUs (AMD EPYC).", "PBEsol relaxation and displacements, in VASP, in the small cell (105 atoms): 573 s on 16 vCPUs (Intel Xeon).", "RPBE relaxation and displacements, in VASP, in the small cell (105 atoms): 356 s on 16 vCPUs (AMD EPYC).", "r²SCAN single point at another spin, in VASP, in the small cell (105 atoms): 162 s on 16 vCPUs (AMD EPYC)."]}